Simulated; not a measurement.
{"property": "nucleation of a metal on a surface: a small cluster, flat against heaped", "metal": "Nb", "atoms": 3, "substrate": "Ru(0001)", "series": ["Nb clusters on Ru(0001), by the number of atoms", "Clusters of 3 atoms on Ru(0001), by the metal", "Clusters of 3 Nb atoms, by the substrate"], "slab": "The slab was cut from the bulk crystal, and its lowest 32 atoms are held. Its cell has 64 atoms.", "method": "Plane-wave PAW DFT, with a dipole correction, a 3×3 k-mesh and 0.15 eV of Gaussian smearing, from which the energies are extrapolated to none. r²SCAN+rVV10 (cutoff 450 eV) chose the structures. RPBE (420 eV) and PBEsol (420 eV) relaxed those again wherever they give a value, with no wider search. Each of these has its own lattice constant, with r²SCAN+rVV10's c/a. In the DFT code each final energy had a search for lower electronic states with collinear spins, which doesn't try every magnetic order. There is no spin–orbit, zero-point or thermal term, and no vibrations were calculated. The free atom is in each method's lowest state, which needn't be the real atom's.", "search": "The learned potentials PET-MAD-S v1.6.0 and PET-OMat-S v1.0.0 (with D3) relaxed 200 random, grown and altered starts, and any that split or came within 4.3 Å of its periodic image was dropped. r²SCAN+rVV10 at 450 eV on a 2×2 k-mesh shifted off Γ began to relax 5 of their low structures, and went on with 1, of which 1 had the full settings. A potential also chose some of the relaxations' steps, but every structure here ends on DFT's own forces (at most 0.06 eV/Å, or 0.08 in the other relaxed methods).", "definitions": "A cluster is heaped if an atom sits on top of others, or stands over 1.2 Å above one and clearly further from the slab, so an upright one counts. Any other is called flat, and can be tilted, puckered or even three-dimensional. Either may be a saddle. One under which a bond of the slab has parted counts apart, as reacted. Reactions, alloying and defects weren't searched for. But for their difference, the energies are of the lower of flat and heaped, and a positive binding is a gain.", "known_errors": "This method missed our own marks against measurements. In r²SCAN+rVV10, dimers' binding on metals had a median error of 47% (0.09 eV; always guessing the measured median gives 34%), too strong in 6 of 14, with the right sign in 10 of 11 changes over 0.1 eV. Lone atoms' binding, nearly all on metals, had a median error of 26% (0.53 eV; always guessing the measured median gives 15%), too strong in 21 of 26, with the right sign in 48 of 62 changes over 0.1 eV. Whether the flat cluster of six is the lower gave the observed wetting in 50 of 59 pairs, and wrongly said 'wets' in 9 and 'does not wet' in 0, while guessing that metals alone are wetted gets 50. No nitride, silica or passivated face was among these. A search of twice the effort from another seed, on 25 random pairs of this sort, ended over 0.1 eV lower for 8 of 129 structures and as much higher for 1 (by at most 1.2 eV, or 11% of that one's binding against free atoms). It found 6 forms that the first hadn't, and missed 3. With a denser mesh (and a metal one layer thicker) or a wider sheet, the binding per atom of 12 clusters of four against free atoms moved by at most 0.09 eV (2%). Heaped less flat moved by at most 0.11 eV (10% of its mean size), but for one case whose new search missed the lowest heap, by 2.0 eV.", "doubts": ["Some of these results are doubtful; see the notes after them."], "energies_eV": {"binding per atom, against lone adatoms": {"r²SCAN+rVV10": -0.1, "RPBE": -0.07, "PBEsol": -0.08}, "binding of the last atom, against a lone adatom": {"r²SCAN+rVV10": -0.1, "RPBE": -0.05, "PBEsol": -0.06}, "energy per atom over the bulk metal": {"r²SCAN+rVV10": 0.0, "RPBE": 0.07, "PBEsol": 0.13}, "binding per atom, against free atoms": {"r²SCAN+rVV10": 6.76, "RPBE": 6.32, "PBEsol": 7.58}}, "agreement_on_the_sign": {"binding per atom, against lone adatoms": "all 3 methods agree"}, "forms_not_found": {"heaped": "The potentials' search gave no heaped structure, so DFT tried none."}, "structures_in_r²SCAN+rVV10": {"surface_cell_ang": [[10.79, 0.0], [5.39, 9.34]], "flat": {"shape": "planar", "raised_atoms": 0, "distances_between_neighbours_ang": [3.18, 3.18, 3.18], "each_atom's_nearest_in_the_slab_ang": ["Ru 2.31, Ru 2.46, Ru 2.46", "Ru 2.32, Ru 2.45, Ru 2.46", "Ru 2.31, Ru 2.46, Ru 2.46"], "heights_over_the_clean_slab's_highest_atom_but_H_ang": [1.93, 1.93, 1.93], "largest_move_of_a_slab_atom_but_H_ang": 0.21, "bader_charge_e": 2.25, "atoms'_Hirshfeld_moments_muB": [0.0, 0.0, 0.0], "moment_of_the_cell_muB": 0.0, "work_function_eV": 3.33, "binding_within_the_cluster_lifted_off_and_frozen_eV": 3.54, "binding_of_that_frozen_cluster_to_the_slab_eV": 16.75, "distance_to_its_periodic_image_ang": 7.6, "atoms_from_its_middle_ang": ["Nb 1.59 -0.92 0.00", "Nb -1.59 -0.92 0.00", "Nb 0.00 1.83 0.00"], "nearest_slab_atoms_ang": ["Ru 0.00 3.21 -1.86", "Ru 2.78 -1.60 -1.86", "Ru -2.78 -1.60 -1.86", "Ru -1.41 0.82 -1.73", "Ru 0.00 -1.63 -1.73", "Ru 1.42 0.82 -1.73"]}}, "lone_adatom": {"binding_against_the_free_atom_eV": {"r²SCAN+rVV10": 6.86, "RPBE": 6.39, "PBEsol": 7.65}, "in_r²SCAN+rVV10": {"each_atom's_nearest_in_the_slab_ang": ["Ru 2.39, Ru 2.39, Ru 2.39"], "heights_over_the_clean_slab's_highest_atom_but_H_ang": [1.8], "largest_move_of_a_slab_atom_but_H_ang": 0.13, "bader_charge_e": 0.88, "atoms'_Hirshfeld_moments_muB": [0.0], "moment_of_the_cell_muB": 0.0, "work_function_eV": 4.34}}, "free_atom's_unpaired_electrons": {"r²SCAN+rVV10": 5.0, "RPBE": 5.0, "PBEsol": 5.0}, "bulk_metal_cohesive_energy_eV": {"r²SCAN+rVV10": 6.76, "RPBE": 6.39, "PBEsol": 7.7}, "clean_slab_in_r²SCAN+rVV10": {"work_function_eV": 5.15}, "other_runs": "Those of the lone adatom, the clean slab and the other references are in this pair's record of two atoms, and each smaller cluster's in its own.", "notes_on_the_results": {"doubts": ["The program questioned the state or energy of the free atom in PBEsol (fractionally_occupied_shell)."]}, "run_times": ["search for a cluster's structures on the learned potential PET-MAD-S v1.6.0 (67 atoms): 364 s on 8 vCPUs (Intel Xeon).", "search for a cluster's structures on the learned potential PET-OMat-S v1.0.0 (67 atoms): 179 s on 8 vCPUs (AMD EPYC).", "r²SCAN+rVV10 points of a first look at a cluster (first steps chosen on PET-MAD-S v1.6.0, corrected to them), in the DFT code, 3 runs (67 atoms): 70 to 218 s each on 8 vCPUs (AMD EPYC, Intel Xeon).", "r²SCAN+rVV10 points of a first look at a cluster (first steps chosen on PET-OMat-S v1.0.0, corrected to them), in the DFT code, 2 runs (67 atoms): 102 to 155 s each on 8 vCPUs (AMD EPYC 9755, Intel Xeon).", "r²SCAN+rVV10 points that relax a cluster, with the search for lower states (first steps chosen on PET-MAD-S v1.6.0, corrected to them), in the DFT code (67 atoms): 2,498 s on 16 vCPUs (Intel Xeon).", "RPBE points that relax a cluster, with the search for lower states (first steps chosen on PET-MAD-S v1.6.0, corrected to them), in the DFT code (67 atoms): 661 s on 16 vCPUs (Intel Xeon Platinum 8488C).", "PBEsol points that relax a cluster, with the search for lower states (first steps chosen on PET-MAD-S v1.6.0, corrected to them), in the DFT code (67 atoms): 430 s on 16 vCPUs (Intel Xeon 6975P-C).", "r²SCAN+rVV10 single points of a cluster lifted off its slab, with the search for lower states, in the DFT code (3 atoms): 924 s on 8 vCPUs (Intel Xeon)."]}